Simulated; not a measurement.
{"series": "Adsorption of HfCp(NMe2)3 on wurtzite ZnO(10-10)", "what_changes": "how the surface is ended", "about": "These values are gathered from the members' own records, and the series may have further members that aren't given here. A pair of members is compared in the methods that have both. The methods disagree on it if two put it in opposite orders, each by more than any stated margin, and it's otherwise too close to tell if one is within that margin. Signs are counted likewise. A percentage is null where the mean size is within the margin. Agreement between methods doesn't show that they're right.", "quantities": [{"quantity": "adsorption energy, in eV", "methods_and_checks": ["Plane-wave PAW DFT, with one adsorbate in a periodic slab's cell. A learned potential proposed the poses, r²SCAN+rVV10 relaxed the best, and the other functionals took its lowest structure, which they relaxed again on metals and left as it was elsewhere, so another form may be lower in them. Each value is for the lowest structure found in which the adsorbate stays whole, counted from the clean slab and the free adsorbate, and is negative for binding. A member that reacted in every start, or in effect in its lowest structure, is missing. Reactions weren't searched for and no barrier was calculated, so a member with no remark on a lower product may be only metastable too. Members can also differ in their cell, as each one's coverage shows, and unlike surfaces in their slab's thickness and in how fully they're ended."], "members": [{"member": "bare wurtzite ZnO(10-10)", "note": "0.5 per nm²; Hf bonded to the surface's O at 2.12 Å, with 1 Hf–N bond much stretched; its class is unchecked against measurements; its own record has a doubt", "r²SCAN+rVV10": -3.02, "rev-vdW-DF2": -2.46, "RPBE-D3": -2.87, "HSE06-D3": -3.04, "ωB97M-V": -3.18}, {"member": "fluorinated wurtzite ZnO(10-10), with 11.9 F per nm²", "note": "0.5 per nm²; Hf bonded to the surface's F at 2.17 Å, with 1 Zn–O bond of the slab opened; counted from a metastable form of the clean slab; its class is unchecked against measurements", "r²SCAN+rVV10": -2.62, "rev-vdW-DF2": -2.17, "RPBE-D3": -2.12, "HSE06-D3": -2.41, "ωB97M-V": -2.7}, {"member": "hydroxylated wurtzite ZnO(10-10), with 3.0 terminal OH, 3.0 bridging OH and 3.0 H₂O per nm²", "note": "0.7 per nm²; hydrogen-bonded; the search also met a lower product of a reaction, at -1.50 eV in r²SCAN+rVV10; its class is unchecked against measurements", "r²SCAN+rVV10": -1.01, "rev-vdW-DF2": -0.77, "RPBE-D3": -0.95, "HSE06-D3": -0.95, "ωB97M-V": -1.01}], "agreement": {"margin": 0.05, "all methods": {"on_each_member's_sign": {"agree": 3, "disagree": 0}, "on_each_pair's_order": {"agree": 3, "disagree": 0}}, "rev-vdW-DF2 against r²SCAN+rVV10": {"on_each_member's_sign": {"agree": 3, "disagree": 0}, "on_each_pair's_order": {"agree": 3, "disagree": 0}, "mean_difference": 0.417, "mean_absolute_difference_as_percent_of_the_mean_size": 18.8, "mean_absolute_difference_in_changes_between_members_as_percent_of_their_mean_size": 15.9}, "RPBE-D3 against r²SCAN+rVV10": {"on_each_member's_sign": {"agree": 3, "disagree": 0}, "on_each_pair's_order": {"agree": 3, "disagree": 0}, "mean_difference": 0.237, "mean_absolute_difference_as_percent_of_the_mean_size": 10.7, "mean_absolute_difference_in_changes_between_members_as_percent_of_their_mean_size": 21.9}, "HSE06-D3 against r²SCAN+rVV10": {"on_each_member's_sign": {"agree": 3, "disagree": 0}, "on_each_pair's_order": {"agree": 3, "disagree": 0}, "mean_difference": 0.0833, "mean_absolute_difference_as_percent_of_the_mean_size": 4.4, "mean_absolute_difference_in_changes_between_members_as_percent_of_their_mean_size": 11.4}, "ωB97M-V against r²SCAN+rVV10": {"on_each_member's_sign": {"agree": 3, "disagree": 0}, "on_each_pair's_order": {"agree": 3, "disagree": 0}, "mean_difference": -0.08, "mean_absolute_difference_as_percent_of_the_mean_size": 3.6, "mean_absolute_difference_in_changes_between_members_as_percent_of_their_mean_size": 8.0}}}]}